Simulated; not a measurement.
{"formula": "Ca2SnSe4", "space_group": "Pnma", "property": "effective masses", "method": {"name": "r²SCAN+rVV10 without spin–orbit coupling or phonons, as the bare bands' conductivity masses, averaged over each edge's carriers at 300 K", "program": "The DFT code and BoltzTraP2 26.3.1", "known_error": "In our tests against HSE06 with spin–orbit coupling, r²SCAN's mean masses were 8% off for the electrons of 12 semiconductors and 13% off for the holes of nine, which were mostly too light."}, "notes": ["A carrier's mass is the harmonic mean over directions.", "The distance to the next band is the least at one k-point, among the states within 0.1 eV of the edge.", "Spin–orbit coupling on its heavy atoms can change the masses markedly.", "Coordinates of k are in the reciprocal axes of the conventional cell.", "The remaining notes are on the crystal's structure and ground state.", "The gap in r²SCAN+rVV10 is typically 20 to 30% too narrow, by our tests.", "With spin–orbit coupling a gap in r²SCAN+rVV10 is usually too narrow, so it needn't be nearer the real one than the gap without."], "caution": "Some of these results are doubtful; see the notes after them.", "values": {"electron_mass_mₑ": 1.0, "electron_masses_by_direction_mₑ": {"along b": 0.6, "along c": 0.99, "along a": 3.9}, "electron_density_of_states_mass_mₑ": 2.0, "effective_density_of_conduction_states_at_300_K_per_cm3": 7e+19, "conduction_bottom_at": "near k = (0, 0, 0.39)", "distance_to_the_next_conduction_band_eV": 0.0, "hole_mass_mₑ": 1.1, "hole_masses_by_direction_mₑ": {"along a": 0.85, "along b": 0.94, "along c": 2.0}, "hole_density_of_states_mass_mₑ": 1.4, "effective_density_of_valence_states_at_300_K_per_cm3": 4.3e+19, "valence_top_at": "Γ", "distance_to_the_next_valence_band_eV": 0.0}, "structure": {"cell": {"a": 14.447, "b": 8.51, "c": 6.826}, "sites": [["Ca", "4a", 0, 0, 0], ["Ca", "4c", 0.2292, 0.25, 0.4889], ["Sn", "4c", 0.4084, 0.25, 0.9095], ["Se", "4c", 0.0688, 0.25, 0.7446], ["Se", "4c", 0.4072, 0.25, 0.2755], ["Se", "8d", 0.1709, 0.519, 0.2432]], "relaxed_in": "r²SCAN+rVV10", "starting_structure": "a guess, made by putting other elements into another crystal's structure, and relaxing or resizing it with learned potentials"}, "ground_state": {"method": "r²SCAN+rVV10", "program": "dft", "energy_above_hull_meV_per_atom": 37, "magnetic_order": "none"}, "notes_on_the_results": {"notes": ["HSE06 puts the conduction bottom at Γ, so the electrons' masses may differ from these.", "The remaining notes are on the crystal's structure and ground state.", "The ground state's band edges weren't searched for again with spin–orbit coupling, so its gap with that may be too wide."]}, "run_times": {"this_property": ["r²SCAN+rVV10 single point with band energies, 6 runs (28 atoms, 12 k-points): from 23 s (bands at 24 k-points) to 3.0 min (bands at 320 k-points) on 16 vCPUs, summing to 12 min.", "r²SCAN+rVV10 single point with band energies (28 atoms, 12 k-points, bands at 1 k-point): 24 s on 4 vCPUs (AMD EPYC).", "BoltzTraP2, band interpolation and Boltzmann transport (28 atoms, 10 bands, 650 irreducible k-points): 14 s on 4 vCPUs (Intel Xeon).", "Together these used 3.3 vCPU-hours."]}}